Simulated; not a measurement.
{"material": "Pm-3m LaMg(110) on F-43m ScAuSn(110)", "family": "metals on semiconductors and insulators", "design": {"substrate": "ScAuSn", "film": "LaMg", "fit": 1}, "method": "One abrupt interface between two stoichiometric slabs in vacuum, at 0 K, with the film strained to the substrate. Indices are on the axes of each space group's standard setting. Each crystal was relaxed beforehand in r²SCAN+rVV10 in VASP. The learned potential PET-MAD ranked its faces and endings, and with D3 chose the arrangement, and but for magnetic metals and some other magnets set the film's thinning and inner displacements and each slab's far face, which DFT holds as they are. r²SCAN+rVV10 in our DFT code (PAW, 480 eV, dipole correction) relaxed up to 6 Å on each side of the interface, and the same atoms of each slab alone, for up to three pairs of endings. The values are those of the pair with the highest work of separation less the cost of its two cuts, which is the potential's less what the bare slabs gain in DFT. Band edges are those of the unstrained bulk crystals in HSE06, plus any spin–orbit shift from r²SCAN in VASP, lined up by the atoms' potentials in each slab's middle, and followed to the interface along any field there.", "check_against_measurements": {"summary": "The barriers were compared with published measurements on 249 pairs, whatever face was measured and with a pair's two barriers related by its measured gap, and were 0.45 eV off for electrons and 0.53 for holes (root mean square), with the largest misses on wide gaps. Their differences between two substrates under one metal beat predicting none, though for electrons only narrowly without the gaps of over 5 eV, but those between two metals on one substrate didn't: they were 0.44 eV off against 0.38, though 70% of those measured at 0.2 eV or more had the right sign. The works were compared with those of 62 pairs, mostly from liquid drops on ceramics or glass and then raised by 28% (the median by which the solid metals' calculated surface energies exceed their liquids' measured surface tensions), and were 0.76 J/m² too high on average, most of all on nitrides, SiC and diamond, and their differences were worse than predicting none (1.04 against 0.54 J/m²). The dipole is unchecked. Where two metals' barriers were calculated to differ by 0.65 eV or more, the measured difference was typically a third of that, so a ranking of metals is the calculation's, and may not hold in real contacts. The 25 electron barriers that were calculated at 0.6 eV or less, with 1.5 eV or more for holes, were 0.5 eV too low on average. About a fifth of the library was added after this comparison: most of its magnets, ordered alloys and semimetals, every crystal of over 24 atoms, and those with Pr, Nd or a noble gas. Eleven electron barriers with those metals, seven of them Cr's, were then 0.77 eV off, or 0.43 without Cr on BN, which was 2.2 eV too low. Three more were stopped unfinished.", "properties": {"electron barrier": {"bar": "missed, with an error in a change of substrate of 0.63 eV, against a bar of 0.40 and 1.31 for predicting no change", "least_change_taken_as_resolved": "0.65 eV"}, "hole barrier": {"bar": "missed, with an error in a change of substrate of 0.80 eV, against a bar of 0.40 and 1.71 for predicting no change", "least_change_taken_as_resolved": "0.8 eV"}}, "failed": {"a barrier's change between two metals on one substrate": "an error of 0.44 eV, against a bar of 0.40 and 0.38 for predicting no change", "work of separation": "an error in a change of 1.04 J/m², against a bar of 0.45 and 0.54 for predicting no change"}}, "known_limit": "Against measurements of liquid metals on crystals with a gap, this method's works of separation did worse than predicting no change. They are those of ideal, clean faces, and can be many times the measured ones, above all on diamond, SiC and nitrides. Our DFT code often warns that a k-mesh, which is shifted off Γ, lacks the crystal's symmetry. For 107 bulk crystals with that warning, the HSE06 gaps were within 0.1 eV of VASP's. Its effect on the slabs is untested.", "warnings": ["Nothing tests how far the two crystals would react in time, or whether this interface could be grown. Other faces, endings or oxygen contents can give very different values."], "caution": "Some of these results are doubtful; see the notes after them.", "substrate": {"formula": "ScAuSn", "space_group": "F-43m", "lattice_lengths_A": [6.45, 6.45, 6.45], "face": "(110)", "cells_in_the_ending": 1, "outer_planes_before_relaxing": "ScAuSn, ScAuSn at 2.3 Å", "on_the_relaxed_bare_face": "each element's outermost atom lies at a depth of 0.0 Å for Sn, 0.3 Å for Sc and 0.3 Å for Au", "hse06_gap_eV": 0.16, "r2scan_rvv10_gap_without_spin_orbit_coupling_eV": 0.22, "spin_orbit_coupling_included": true, "bare_ionisation_energy_eV": 4.16, "bare_electron_affinity_eV": 4.01}, "film": {"formula": "LaMg", "space_group": "Pm-3m", "lattice_lengths_A": [3.963, 3.963, 3.963], "face": "(110)", "cells_in_the_ending": 1, "outer_planes_before_relaxing": "LaMg, LaMg at 2.8 Å", "on_the_relaxed_bare_face": "each element's outermost atom lies at a depth of 0.0 Å for Mg and 0.2 Å for La", "note": "The lattice lengths are the unstrained crystal's, and the bare levels the strained film's.", "bare_work_function_eV": 3.41}, "fit": "4 cells of LaMg(110) on 3 of ScAuSn(110), with [001] along [1-1-2], in 88.2 Å² and 130 atoms; the film is strained by −0.4% and −0.4% in the plane and +0.3% along its normal", "values": {"electron_barrier_eV": 0.26, "hole_barrier_eV": -0.1, "work_of_separation_J_per_m2": 2.18, "shortest_distance_across_A": 2.71, "interface_dipole_eV": -0.86}, "standard_errors": {"electron_barrier_eV": 0.1, "hole_barrier_eV": 0.1, "interface_dipole_eV": 0.1}, "definitions": {"electron_barrier_eV": "The substrate's conduction edge less the Fermi level.", "hole_barrier_eV": "The Fermi level less the substrate's valence edge.", "work_of_separation_J_per_m2": "The energy to part the interface into two relaxed slabs, with the film still strained.", "shortest_distance_across_A": "The shortest distance between an atom of the substrate and one of the film.", "interface_dipole_eV": "How far joining raises the film's levels against the substrate's, from where a common vacuum level puts them.", "standard_errors": "Rough allowances for tied endings, a field in a slab, charge in r²SCAN's bands or a semimetal's gap on the k-mesh. They aren't statistical, and leave out the method's own error."}, "search": ["the learned potential PET-MAD, with D3's dispersion, relaxed 32 placings, and has a work of separation of 2.23 J/m² for this one", "ScAuSn ends, before relaxing and in one cell of its face, in ScAuSn, ScAuSn at 2.3 Å", "LaMg ends, before relaxing and in one cell of its face, in LaMg, LaMg at 2.8 Å"], "other_endings": [], "bonding": "shortest distance across 2.71 Å (Mg–Au, the film's atom first); contacts within 1.17 times their covalent radii and 0.7 Å of both atoms' shortest: Mg–Au 2.3 per nm² at 2.71–2.77 Å, La–Au 2.3 per nm² at 2.93–3.42 Å, La–Sn 5.7 per nm² at 3.16–3.64 Å, Mg–Sc 4.5 per nm² at 3.18–3.29 Å, Mg–Sn 1.1 per nm² at 3.21 Å, La–Sc 3.4 per nm² at 3.42–3.57 Å", "structure": {"cell_A": [[4.561, 6.45, 0.0], [-9.121, 6.45, 0.0], [0.0, 0.0, 48.0]], "symbols": "Sc Au Sn Sc Au Sn Sc Au Sn Sc Au Sn Sc Au Sn Sc Au Sn Sc Au Sn Sc Au Sn Sc Au Sn Sc Au Sn Sc Au Sn Sc Au Sn Sc Au Sn Sc Au Sn Sc Au Sn Sc Au Sn Sc Au Sn Sc Au Sn Sc Au Sn Sc Au Sn Sc Au Sn Sc Au Sn Sc Au Sn Sc Au Sn Sc Au Sn Sc Au Sn Sc Au Sn Sc Au Sn Sc Au Sn Sc Au Sn La Mg La Mg La Mg La Mg La Mg La Mg La Mg La Mg La Mg La Mg La Mg La Mg La Mg La Mg La Mg La Mg La Mg La Mg La Mg La Mg", "substrate_atoms": 90, "positions_from_the_learned_potential_A": [[-2.28, 9.73, 7.1], [-4.56, 11.41, 7.05], [-2.29, 6.58, 6.77], [-4.56, 6.45, 9.26], [-2.28, 8.03, 9.29], [-4.56, 9.65, 9.28], [-2.28, 9.67, 11.56], [-4.56, 11.29, 11.56], [-2.28, 6.45, 11.56], [-0.0, 6.45, 13.84], [-2.28, 8.06, 13.84], [-4.56, 9.67, 13.84], [-2.28, 9.67, 16.12], [-4.56, 4.84, 16.12], [-2.28, 6.45, 16.12], [-4.56, 6.45, 18.4], [-2.28, 8.06, 18.4], [-0.0, 9.67, 18.4], [-2.28, 9.67, 20.68], [-4.56, 11.29, 20.68], [-2.28, 6.45, 20.68], [-4.56, 6.45, 22.96], [-2.28, 8.06, 22.96], [-4.56, 9.67, 22.96], [-2.25, 9.67, 25.31], [-4.55, 11.28, 25.2], [-2.27, 6.5, 25.25], [-4.53, 6.59, 27.28], [-2.31, 8.15, 27.74], [-4.57, 9.93, 27.62], [2.28, 3.28, 7.1], [-0.0, 4.96, 7.05], [-6.85, 6.58, 6.77], [0.0, 0.0, 9.26], [-6.84, 8.03, 9.29], [-0.0, 3.2, 9.28], [2.28, 3.22, 11.56], [0.0, 4.84, 11.56], [-6.84, 6.45, 11.56], [-4.56, 6.45, 13.84], [-6.84, 8.06, 13.84], [0.0, 3.22, 13.84], [2.28, 3.22, 16.12], [-4.56, 11.29, 16.12], [-6.84, 6.45, 16.12], [0.0, 0.0, 18.4], [-6.84, 8.06, 18.4], [-4.56, 9.67, 18.4], [2.28, 3.22, 20.68], [0.0, 4.84, 20.68], [-6.84, 6.45, 20.68], [0.0, 0.0, 22.96], [-6.84, 8.06, 22.96], [0.0, 3.22, 22.96], [-6.86, 9.64, 25.33], [-0.03, 4.8, 25.22], [-6.85, 6.48, 25.24], [0.03, 0.14, 27.39], [-6.76, 8.05, 27.73], [-0.1, 3.29, 27.65], [-2.28, 3.28, 7.1], [-4.56, 4.96, 7.05], [2.28, 6.58, 6.77], [0.0, 6.45, 9.26], [2.28, 8.03, 9.29], [-0.0, 9.65, 9.28], [-2.28, 3.22, 11.56], [-4.56, 4.84, 11.56], [2.28, 6.45, 11.56], [4.56, 6.45, 13.84], [-2.28, 1.61, 13.84], [-4.56, 3.22, 13.84], [-2.28, 3.22, 16.12], [-0.0, 4.84, 16.12], [2.28, 6.45, 16.12], [0.0, 6.45, 18.4], [-2.28, 1.61, 18.4], [-0.0, 3.22, 18.4], [-2.28, 3.22, 20.68], [-4.56, 4.84, 20.68], [2.28, 6.45, 20.68], [0.0, 6.45, 22.96], [2.28, 8.06, 22.96], [-4.56, 3.22, 22.96], [-2.29, 3.19, 25.25], [-4.54, 4.82, 25.2], [2.26, 6.39, 25.17], [-0.1, 6.47, 27.42], [2.22, 7.93, 27.42], [-4.42, 3.33, 27.66], [-4.41, 8.26, 41.23], [-0.99, 8.26, 41.22], [-2.14, 6.65, 38.51], [-3.28, 9.88, 38.54], [-4.42, 8.27, 35.72], [-1.0, 8.27, 35.72], [-2.22, 6.62, 32.98], [-3.15, 10.02, 32.8], [-4.56, 8.24, 30.31], [-1.0, 7.94, 30.19], [0.15, 5.04, 41.23], [-5.55, 11.49, 41.22], [2.42, 3.43, 38.51], [1.28, 6.66, 38.54], [0.14, 5.05, 35.72], [3.56, 5.05, 35.72], [-6.64, 9.87, 32.93], [1.21, 6.71, 33.02], [0.67, 4.81, 30.42], [-5.17, 11.63, 30.17], [-6.69, 5.04, 41.23], [-3.27, 5.04, 41.22], [-4.42, 3.43, 38.51], [-5.56, 6.66, 38.54], [-6.7, 5.05, 35.72], [-3.28, 5.05, 35.72], [-4.33, 3.5, 32.87], [-5.75, 6.52, 32.87], [-6.49, 4.78, 29.66], [-2.83, 5.39, 29.68], [-2.13, 1.81, 41.23], [-7.83, 8.26, 41.22], [0.14, 0.2, 38.51], [-1.0, 3.43, 38.54], [-2.14, 1.82, 35.72], [1.28, 1.82, 35.72], [0.05, 0.22, 32.97], [-0.92, 3.46, 33.04], [-2.21, 2.07, 30.27], [-7.91, 7.89, 30.19]], "relaxed_positions_A": [[-2.28, 9.73, 7.1], [-4.56, 11.41, 7.05], [-2.29, 6.58, 6.77], [-4.56, 6.45, 9.26], [-2.28, 8.03, 9.29], [-4.56, 9.65, 9.28], [-2.28, 9.67, 11.56], [-4.56, 11.29, 11.56], [-2.28, 6.45, 11.56], [0.0, 6.45, 13.84], [-2.28, 8.06, 13.84], [-4.56, 9.67, 13.84], [-2.28, 9.67, 16.12], [-4.56, 4.84, 16.12], [-2.28, 6.45, 16.12], [-4.56, 6.45, 18.4], [-2.28, 8.06, 18.4], [0.0, 9.67, 18.4], [-2.28, 9.67, 20.68], [-4.56, 11.29, 20.68], [-2.28, 6.45, 20.68], [-4.56, 6.45, 22.96], [-2.28, 8.06, 22.96], [-4.56, 9.67, 22.96], [-2.25, 9.66, 25.33], [-4.55, 11.29, 25.2], [-2.28, 6.48, 25.24], [-4.55, 6.67, 27.28], [-2.3, 8.15, 27.73], [-4.57, 9.94, 27.6], [2.28, 3.28, 7.1], [-0.0, 4.96, 7.05], [-6.85, 6.58, 6.77], [0.0, 0.0, 9.26], [-6.84, 8.03, 9.29], [-0.0, 3.2, 9.28], [2.28, 3.22, 11.56], [0.0, 4.84, 11.56], [-6.84, 6.45, 11.56], [-4.56, 6.45, 13.84], [-6.84, 8.06, 13.84], [0.0, 3.22, 13.84], [2.28, 3.22, 16.12], [-4.56, 11.29, 16.12], [-6.84, 6.45, 16.12], [0.0, 0.0, 18.4], [-6.84, 8.06, 18.4], [-4.56, 9.67, 18.4], [2.28, 3.22, 20.68], [0.0, 4.84, 20.68], [-6.84, 6.45, 20.68], [0.0, 0.0, 22.96], [-6.84, 8.06, 22.96], [0.0, 3.22, 22.96], [-6.86, 9.65, 25.31], [-0.04, 4.79, 25.21], [-6.86, 6.49, 25.25], [0.01, 0.14, 27.44], [-6.81, 8.07, 27.73], [-0.14, 3.29, 27.65], [-2.28, 3.28, 7.1], [-4.56, 4.96, 7.05], [2.28, 6.58, 6.77], [0.0, 6.45, 9.26], [2.28, 8.03, 9.29], [-0.0, 9.65, 9.28], [-2.28, 3.22, 11.56], [-4.56, 4.84, 11.56], [2.28, 6.45, 11.56], [4.56, 6.45, 13.84], [-2.28, 1.61, 13.84], [-4.56, 3.22, 13.84], [-2.28, 3.22, 16.12], [0.0, 4.84, 16.12], [2.28, 6.45, 16.12], [0.0, 6.45, 18.4], [-2.28, 1.61, 18.4], [0.0, 3.22, 18.4], [-2.28, 3.22, 20.68], [-4.56, 4.84, 20.68], [2.28, 6.45, 20.68], [0.0, 6.45, 22.96], [2.28, 8.06, 22.96], [-4.56, 3.22, 22.96], [-2.31, 3.17, 25.26], [-4.56, 4.83, 25.22], [2.26, 6.39, 25.17], [-0.11, 6.49, 27.4], [2.21, 7.89, 27.44], [-4.42, 3.32, 27.67], [-4.36, 8.23, 41.34], [-0.93, 8.24, 41.32], [-2.08, 6.63, 38.61], [-3.22, 9.85, 38.64], [-4.37, 8.25, 35.82], [-0.95, 8.25, 35.82], [-2.17, 6.63, 33.03], [-3.08, 10.02, 32.85], [-4.55, 8.28, 30.3], [-1.01, 7.99, 30.17], [0.2, 5.01, 41.34], [-5.49, 11.46, 41.32], [2.48, 3.4, 38.61], [1.34, 6.63, 38.64], [0.19, 5.02, 35.82], [3.62, 5.02, 35.82], [-6.56, 9.78, 33.04], [1.28, 6.61, 33.11], [0.69, 4.86, 30.37], [-5.16, 11.66, 30.24], [-6.64, 5.01, 41.34], [-3.21, 5.01, 41.32], [-4.36, 3.4, 38.61], [-5.5, 6.63, 38.64], [-6.65, 5.02, 35.82], [-3.23, 5.02, 35.82], [-4.27, 3.4, 32.95], [-5.69, 6.45, 32.92], [-6.46, 4.83, 29.68], [-2.88, 5.39, 29.69], [-2.08, 1.78, 41.34], [-7.77, 8.24, 41.32], [0.2, 0.18, 38.61], [-0.94, 3.4, 38.64], [-2.09, 1.8, 35.82], [1.33, 1.8, 35.82], [0.1, 0.23, 33.03], [-0.84, 3.48, 33.1], [-2.18, 2.04, 30.31], [-7.91, 7.92, 30.2]], "largest_force_eV_per_A": 0.038}, "notes_on_the_results": {"warnings": ["Alone, the slab of ScAuSn has states deep in its gap, as a face that isn't fully reconstructed does. Its bare levels, the dipole and the work may therefore be far from a real surface's, and so may the line-up where the crystals hardly bond.", "A negative barrier's size isn't reliable, since the edges were corrected after the charge had settled, and the k-mesh misses the band's extremum. It means that there is little or no barrier, and that the other is about the gap."]}, "run_times": ["structure search with the learned potential PET-MAD and D3 (130 atoms): 139 s on 16 vCPUs (AMD EPYC).", "r²SCAN+rVV10 potentials and edges of a bulk crystal in our DFT code (3 atoms): 4 s on 16 vCPUs (AMD EPYC).", "HSE06 band edges of a bulk crystal in our DFT code (3 atoms): 10 s on 16 vCPUs (AMD EPYC).", "r²SCAN+rVV10 relaxation of a slab in our DFT code, 3 runs (40 to 130 atoms): 49 to 267 s each on 16 vCPUs (AMD EPYC).", "r²SCAN+rVV10 single point of a slab in our DFT code (130 atoms): 246 s on 60 vCPUs (Intel Xeon).", "r²SCAN+rVV10 single point of a slab in our DFT code, 2 runs (40 to 90 atoms): 64 to 98 s each on 16 vCPUs (AMD EPYC, Intel Xeon)."]}